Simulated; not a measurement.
{"material": "R-3m Ca₂Pt₃O₈(0001) on P2₁/m V₂O₅(001)", "family": "junctions of semiconductors and insulators", "design": {"substrate": "V2O5", "film": "Ca2Pt3O8", "fit": 1}, "method": "One abrupt interface between two stoichiometric slabs in vacuum, at 0 K, with the film strained to the substrate. Indices are on the axes of each space group's standard setting. Each crystal was relaxed beforehand in r²SCAN+rVV10 in VASP. The learned potential PET-MAD ranked its faces and endings, and with D3 chose the arrangement, and but for magnetic metals and some other magnets set the film's thinning and inner displacements and each slab's far face, which DFT holds as they are. r²SCAN+rVV10 in our DFT code (PAW, 480 eV, dipole correction) relaxed up to 6 Å on each side of the interface, and the same atoms of each slab alone, for up to three pairs of endings. The values are those of the pair with the highest work of separation less the cost of its two cuts, which is the potential's less what the bare slabs gain in DFT. Band edges are those of the unstrained bulk crystals in HSE06, plus any spin–orbit shift from r²SCAN in VASP, lined up by the atoms' potentials in each slab's middle, and followed to the interface along any field there.", "check_against_measurements": {"summary": "The valence offsets were compared with published measurements on 103 pairs, whatever face was measured, and the conduction offsets on 40, many of them derived from measured gaps. They were 0.91 and 0.93 eV off (root mean square). Half of the valence offsets were within 0.38 eV, but 19 missed by over 1 eV, and the worst by 3.9 eV. Sorted afterwards, those with a face that is said to be made neutral by a partly filled plane, or with a warning of a field, did no better than predicting no change, and those with a gap of over 6 eV were about 1.2 eV off. The work and the dipole are unchecked. About a fifth of the library was added after this comparison: most of its magnets, ordered alloys and semimetals, every crystal of over 24 atoms, and those with Pr, Nd or a noble gas.", "properties": {"valence offset": {"bar": "missed, with a mean error in a change of 0.92 eV, against a bar of 0.35 and 1.76 for predicting no change", "least_change_taken_as_resolved": "0.95 eV"}, "conduction offset": {"bar": "missed, with a mean error in a change of 0.70 eV, against a bar of 0.35 and 1.42 for predicting no change", "least_change_taken_as_resolved": "0.95 eV"}}}, "known_limit": "Our DFT code often warns that a k-mesh, which is shifted off Γ, lacks the crystal's symmetry. For 107 bulk crystals with that warning, the HSE06 gaps were within 0.1 eV of VASP's. Its effect on the slabs is untested.", "warnings": ["Nothing tests how far the two crystals would react in time, or whether this interface could be grown. Other faces, endings or oxygen contents can give very different values."], "caution": "Some of these results are doubtful; see the notes after them.", "substrate": {"formula": "V2O5", "space_group": "P2_1/m", "lattice_lengths_A": [6.248, 3.549, 6.996], "face": "(001)", "cells_in_the_ending": 1, "outer_planes_before_relaxing": "O, VO at 1.5 Å, O₂ at 2.2 Å, V at 2.8 Å", "on_the_relaxed_bare_face": "each element's outermost atom lies at a depth of 0.0 Å for O and 1.5 Å for V", "hse06_gap_eV": 2.83, "r2scan_rvv10_gap_without_spin_orbit_coupling_eV": 1.75, "spin_orbit_coupling_included": false, "bare_ionisation_energy_eV": 9.77, "bare_electron_affinity_eV": 6.94}, "film": {"formula": "Ca2Pt3O8", "space_group": "R-3m", "lattice_lengths_A": [6.228, 6.228, 15.309], "face": "(0001)", "cells_in_the_ending": 1, "outer_planes_before_relaxing": "Ca, O₄ at 1.2 Å, Pt₃ at 2.2 Å", "on_the_relaxed_bare_face": "each element's outermost atom lies at a depth of 0.0 Å for Ca, 0.8 Å for O and 1.9 Å for Pt", "note": "The lattice lengths are the unstrained crystal's, and the bare levels the strained film's.", "hse06_gap_eV": 2.96, "r2scan_rvv10_gap_without_spin_orbit_coupling_eV": 1.42, "spin_orbit_coupling_included": true, "bare_ionisation_energy_eV": 5.57, "bare_electron_affinity_eV": 2.61}, "fit": "2 cells of Ca₂Pt₃O₈(0001) on 3 of V₂O₅(001), with [1-210] along [100], in 66.5 Å² and 256 atoms; the film is strained by +0.3% and −1.3% in the plane and +0.6% along its normal", "values": {"valence_offset_eV": 1.48, "conduction_offset_eV": 1.61, "work_of_separation_J_per_m2": 0.75, "shortest_distance_across_A": 2.37, "interface_dipole_eV": -2.71, "alignment": "staggered (type II), with the lower conduction edge in V₂O₅ and the higher valence edge in Ca₂Pt₃O₈"}, "standard_errors": {}, "definitions": {"valence_offset_eV": "The film's valence edge less the substrate's.", "conduction_offset_eV": "The film's conduction edge less the substrate's.", "work_of_separation_J_per_m2": "The energy to part the interface into two relaxed slabs, with the film still strained.", "shortest_distance_across_A": "The shortest distance between an atom of the substrate and one of the film.", "interface_dipole_eV": "How far joining raises the film's levels against the substrate's, from where a common vacuum level puts them."}, "search": ["the learned potential PET-MAD, with D3's dispersion, relaxed 32 placings, and has a work of separation of 0.85 J/m² for this one", "V₂O₅ ends, before relaxing and in one cell of its face, in O, VO at 1.5 Å, O₂ at 2.2 Å, V at 2.8 Å", "Ca₂Pt₃O₈ ends, before relaxing and in one cell of its face, in Ca, O₄ at 1.2 Å, Pt₃ at 2.2 Å"], "other_endings": [], "bonding": "shortest distance across 2.37 Å (Ca–O, the film's atom first); contacts within 1.17 times their covalent radii and 0.7 Å of both atoms' shortest: Ca–O 6.0 per nm² at 2.37–2.59 Å", "structure": {"cell_A": [[0.0, 6.248, 0.0], [-10.647, 0.0, 0.0], [0.0, 0.0, 60.48]], "symbols": "O O V O O V O O V O O V O O O O V O O V O O V O O V O O O O V O O V O O V O O V O O O O V O O V O O V O O V O O O O V O O V O O V O O V O O O O V O O V O O V O O V O O O O V O O V O O V O O V O O O O V O O V O O V O O V O O O O V O O V O O V O O V O O Ca O O O O Pt Pt Pt O O O O Ca Ca O O O O Pt Pt Pt O O O O Ca Ca O O O O Pt Pt Pt O O O O Ca Ca O O O O Pt Pt Pt O O O O Ca Ca O O O O Pt Pt Pt O O O O Ca Ca O O O O Pt Pt Pt O O O O Ca Ca O O O O Pt Pt Pt O O O O Ca Ca O O O O Pt Pt Pt O O O O Ca Ca O O O O Pt Pt Pt O O O O Ca Ca O O O O Pt Pt Pt O O O O Ca", "substrate_atoms": 126, "positions_from_the_learned_potential_A": [[-4.43, 1.88, 6.85], [-4.44, 5.88, 8.23], [-4.43, 1.48, 8.36], [-6.21, 1.51, 8.97], [-4.44, 3.38, 9.1], [-4.44, 4.91, 9.65], [-6.21, 5.21, 10.12], [-4.44, 0.82, 10.6], [-6.21, 1.13, 11.04], [-6.21, 2.66, 11.57], [-4.44, 4.53, 11.74], [-6.21, 4.57, 12.35], [-6.21, 0.15, 12.47], [-4.44, 1.95, 13.84], [-6.21, 4.15, 13.86], [-4.44, 5.95, 15.23], [-4.44, 1.55, 15.37], [-6.21, 1.56, 15.97], [-4.44, 3.43, 16.12], [-4.44, 4.97, 16.66], [-6.21, 5.29, 17.13], [-4.44, 0.85, 17.57], [-6.21, 1.16, 18.04], [-6.21, 2.71, 18.57], [-4.44, 4.58, 18.73], [-6.21, 4.58, 19.33], [-6.21, 0.19, 19.47], [-4.44, 1.99, 20.84], [-6.21, 4.18, 20.85], [-4.43, 6.02, 22.24], [-4.44, 1.61, 22.35], [-6.22, 1.62, 22.97], [-4.44, 3.49, 23.1], [-4.44, 5.02, 23.64], [-6.22, 5.34, 24.11], [-4.44, 0.97, 24.61], [-6.22, 1.29, 24.98], [-6.21, 2.8, 25.54], [-4.44, 4.69, 25.66], [-6.22, 4.77, 26.27], [-6.22, 0.29, 26.47], [-6.12, 4.22, 27.76], [-0.88, 1.88, 6.85], [-0.89, 5.88, 8.23], [-0.89, 1.48, 8.36], [-2.66, 1.51, 8.97], [-0.89, 3.38, 9.1], [-0.89, 4.91, 9.65], [-2.66, 5.21, 10.12], [-0.89, 0.82, 10.6], [-2.67, 1.13, 11.04], [-2.66, 2.66, 11.57], [-0.89, 4.53, 11.74], [-2.66, 4.57, 12.35], [-2.66, 0.15, 12.47], [-0.89, 1.95, 13.84], [-2.66, 4.15, 13.86], [-0.89, 5.95, 15.23], [-0.89, 1.55, 15.37], [-2.66, 1.56, 15.97], [-0.89, 3.43, 16.12], [-0.89, 4.97, 16.66], [-2.66, 5.29, 17.13], [-0.89, 0.85, 17.57], [-2.66, 1.16, 18.04], [-2.66, 2.71, 18.57], [-0.89, 4.58, 18.73], [-2.66, 4.58, 19.33], [-2.66, 0.19, 19.47], [-0.89, 1.99, 20.84], [-2.66, 4.18, 20.85], [-0.88, 6.02, 22.25], [-0.88, 1.62, 22.35], [-2.66, 1.63, 22.98], [-0.88, 3.5, 23.13], [-0.89, 5.03, 23.65], [-2.66, 5.33, 24.13], [-0.88, 0.96, 24.64], [-2.67, 1.3, 24.98], [-2.67, 2.81, 25.56], [-0.89, 4.67, 25.75], [-2.69, 4.79, 26.28], [-2.67, 0.31, 26.48], [-2.84, 4.28, 27.79], [-7.98, 1.88, 6.85], [-7.99, 5.88, 8.23], [-7.98, 1.48, 8.36], [-9.76, 1.51, 8.97], [-7.99, 3.38, 9.1], [-7.99, 4.91, 9.65], [-9.76, 5.21, 10.12], [-7.99, 0.82, 10.6], [-9.76, 1.13, 11.04], [-9.76, 2.66, 11.57], [-7.99, 4.53, 11.74], [-9.76, 4.57, 12.35], [-9.76, 0.15, 12.47], [-7.99, 1.95, 13.84], [-9.76, 4.15, 13.86], [-7.99, 5.95, 15.23], [-7.99, 1.55, 15.37], [-9.76, 1.56, 15.97], [-7.99, 3.43, 16.12], [-7.99, 4.97, 16.66], [-9.76, 5.29, 17.13], [-7.99, 0.85, 17.57], [-9.76, 1.16, 18.04], [-9.76, 2.71, 18.57], [-7.99, 4.58, 18.73], [-9.76, 4.58, 19.33], [-9.76, 0.19, 19.47], [-7.99, 1.99, 20.84], [-9.76, 4.18, 20.85], [-8.01, 6.02, 22.25], [-8.0, 1.62, 22.35], [-9.77, 1.64, 22.99], [-8.0, 3.5, 23.12], [-8.0, 5.03, 23.64], [-9.77, 5.35, 24.16], [-8.0, 0.96, 24.63], [-9.76, 1.27, 25.04], [-9.76, 2.79, 25.6], [-7.99, 4.67, 25.71], [-9.76, 4.73, 26.3], [-9.76, 0.3, 26.57], [-9.71, 4.32, 27.84], [-2.6, 0.17, 53.63], [-1.64, 1.94, 52.95], [-1.64, 4.66, 52.95], [-9.92, 3.3, 52.92], [-9.74, 0.18, 52.87], [-10.62, 1.74, 51.87], [-2.63, 3.3, 51.87], [-10.62, 4.86, 51.87], [-0.85, 3.3, 50.87], [-8.93, 1.57, 50.77], [-8.93, 5.03, 50.77], [-0.7, 0.18, 50.8], [-2.66, 0.18, 49.61], [-9.74, 0.18, 48.99], [-8.79, 1.92, 47.84], [-8.77, 4.69, 47.85], [-1.08, 0.19, 47.84], [-0.9, 3.31, 47.71], [-1.77, 4.87, 46.74], [-9.76, 3.31, 46.74], [-1.77, 1.75, 46.74], [-2.65, 0.19, 45.77], [-0.08, 4.71, 45.64], [-0.09, 1.94, 45.63], [-2.47, 3.31, 45.64], [-9.77, 0.19, 44.5], [-0.87, 3.31, 43.84], [-10.56, 5.04, 42.71], [-10.55, 1.57, 42.72], [-8.18, 0.19, 42.7], [-7.99, 3.31, 42.58], [-8.87, 4.87, 41.61], [-0.88, 0.19, 41.61], [-8.87, 1.75, 41.61], [-9.74, 0.19, 40.63], [-1.85, 1.58, 40.51], [-1.87, 5.06, 40.5], [-9.57, 3.31, 40.51], [-0.9, 3.31, 39.37], [-2.65, 0.19, 38.71], [-1.69, 1.92, 37.58], [-1.67, 4.69, 37.59], [-9.95, 3.32, 37.57], [-9.77, 0.19, 37.45], [-10.65, 1.75, 36.47], [-2.66, 3.31, 36.47], [-10.64, 4.87, 36.47], [-0.87, 3.31, 35.5], [-8.95, 1.58, 35.37], [-8.97, 5.06, 35.36], [-0.69, 0.18, 35.38], [-2.67, 0.2, 34.22], [-9.74, 0.2, 33.56], [-8.8, 1.94, 32.43], [-8.81, 4.71, 32.44], [-1.07, 0.2, 32.45], [-0.89, 3.32, 32.36], [-1.79, 4.88, 31.39], [-9.78, 3.33, 31.34], [-1.77, 1.77, 31.37], [-2.66, 0.2, 30.4], [-0.09, 4.78, 30.37], [-0.08, 1.88, 30.31], [-2.54, 3.32, 30.41], [-9.77, 0.16, 29.19], [-7.93, 3.3, 53.63], [-6.96, 5.06, 52.95], [-6.96, 1.54, 52.95], [-4.6, 0.18, 52.92], [-4.42, 3.3, 52.87], [-5.3, 4.87, 51.87], [-7.95, 0.18, 51.87], [-5.3, 1.73, 51.87], [-6.17, 0.18, 50.87], [-3.6, 4.69, 50.77], [-3.6, 1.91, 50.77], [-6.03, 3.3, 50.8], [-7.99, 3.3, 49.61], [-4.42, 3.3, 48.99], [-3.47, 5.04, 47.84], [-3.45, 1.57, 47.85], [-6.4, 3.32, 47.84], [-6.22, 0.19, 47.71], [-7.1, 1.75, 46.74], [-4.43, 0.19, 46.74], [-7.1, 4.87, 46.74], [-7.97, 3.31, 45.77], [-5.4, 1.58, 45.64], [-5.42, 5.06, 45.63], [-7.79, 0.18, 45.64], [-4.45, 3.31, 44.5], [-6.2, 0.19, 43.84], [-5.24, 1.92, 42.71], [-5.22, 4.69, 42.72], [-2.85, 3.32, 42.7], [-2.67, 0.19, 42.58], [-3.55, 1.75, 41.61], [-6.21, 3.31, 41.61], [-3.55, 4.87, 41.61], [-4.42, 3.31, 40.63], [-7.17, 4.71, 40.51], [-7.19, 1.94, 40.5], [-4.24, 0.18, 40.51], [-6.22, 0.19, 39.37], [-7.97, 3.31, 38.71], [-7.02, 5.04, 37.58], [-7.0, 1.57, 37.59], [-4.63, 0.19, 37.57], [-4.45, 3.31, 37.45], [-5.32, 4.87, 36.47], [-7.98, 0.19, 36.47], [-5.32, 1.75, 36.47], [-6.2, 0.19, 35.5], [-3.62, 4.71, 35.37], [-3.64, 1.94, 35.36], [-6.02, 3.31, 35.38], [-8.0, 3.32, 34.21], [-4.43, 3.33, 33.57], [-3.48, 5.07, 32.48], [-3.45, 1.61, 32.47], [-6.41, 3.34, 32.42], [-6.25, 0.22, 32.35], [-7.11, 1.77, 31.34], [-4.45, 0.22, 31.38], [-7.11, 4.91, 31.35], [-7.98, 3.34, 30.36], [-5.39, 1.63, 30.33], [-5.39, 5.05, 30.38], [-7.87, 0.21, 30.33], [-4.47, 3.39, 29.29]], "relaxed_positions_A": [[-4.43, 1.88, 6.85], [-4.44, 5.88, 8.23], [-4.43, 1.48, 8.36], [-6.21, 1.51, 8.97], [-4.44, 3.38, 9.1], [-4.44, 4.91, 9.65], [-6.21, 5.21, 10.12], [-4.44, 0.82, 10.6], [-6.21, 1.13, 11.04], [-6.21, 2.66, 11.57], [-4.44, 4.53, 11.74], [-6.21, 4.57, 12.35], [-6.21, 0.15, 12.47], [-4.44, 1.95, 13.84], [-6.21, 4.15, 13.86], [-4.44, 5.95, 15.23], [-4.44, 1.55, 15.37], [-6.21, 1.56, 15.97], [-4.44, 3.43, 16.12], [-4.44, 4.97, 16.66], [-6.21, 5.29, 17.13], [-4.44, 0.85, 17.57], [-6.21, 1.16, 18.04], [-6.21, 2.71, 18.57], [-4.44, 4.58, 18.73], [-6.21, 4.58, 19.33], [-6.21, 0.19, 19.47], [-4.44, 1.99, 20.84], [-6.21, 4.18, 20.85], [-4.43, 6.01, 22.24], [-4.44, 1.63, 22.36], [-6.22, 1.62, 22.96], [-4.44, 3.49, 23.1], [-4.44, 5.03, 23.64], [-6.22, 5.34, 24.12], [-4.44, 0.93, 24.58], [-6.21, 1.24, 25.01], [-6.21, 2.77, 25.56], [-4.44, 4.67, 25.68], [-6.21, 4.69, 26.28], [-6.21, 0.26, 26.47], [-6.14, 4.17, 27.79], [-0.88, 1.88, 6.85], [-0.89, 5.88, 8.23], [-0.89, 1.48, 8.36], [-2.66, 1.51, 8.97], [-0.89, 3.38, 9.1], [-0.89, 4.91, 9.65], [-2.66, 5.21, 10.12], [-0.89, 0.82, 10.6], [-2.67, 1.13, 11.04], [-2.66, 2.66, 11.57], [-0.89, 4.53, 11.74], [-2.66, 4.57, 12.35], [-2.66, 0.15, 12.47], [-0.89, 1.95, 13.84], [-2.66, 4.15, 13.86], [-0.89, 5.95, 15.23], [-0.89, 1.55, 15.37], [-2.66, 1.56, 15.97], [-0.89, 3.43, 16.12], [-0.89, 4.97, 16.66], [-2.66, 5.29, 17.13], [-0.89, 0.85, 17.57], [-2.66, 1.16, 18.04], [-2.66, 2.71, 18.57], [-0.89, 4.58, 18.73], [-2.66, 4.58, 19.33], [-2.66, 0.19, 19.47], [-0.89, 1.99, 20.84], [-2.66, 4.18, 20.85], [-0.87, 6.02, 22.26], [-0.88, 1.65, 22.36], [-2.65, 1.62, 22.97], [-0.87, 3.5, 23.13], [-0.89, 5.05, 23.66], [-2.66, 5.33, 24.14], [-0.88, 0.93, 24.62], [-2.66, 1.26, 25.01], [-2.67, 2.79, 25.58], [-0.89, 4.66, 25.78], [-2.68, 4.71, 26.29], [-2.68, 0.28, 26.47], [-2.83, 4.26, 27.81], [-7.98, 1.88, 6.85], [-7.99, 5.88, 8.23], [-7.98, 1.48, 8.36], [-9.76, 1.51, 8.97], [-7.99, 3.38, 9.1], [-7.99, 4.91, 9.65], [-9.76, 5.21, 10.12], [-7.99, 0.82, 10.6], [-9.76, 1.13, 11.04], [-9.76, 2.66, 11.57], [-7.99, 4.53, 11.74], [-9.76, 4.57, 12.35], [-9.76, 0.15, 12.47], [-7.99, 1.95, 13.84], [-9.76, 4.15, 13.86], [-7.99, 5.95, 15.23], [-7.99, 1.55, 15.37], [-9.76, 1.56, 15.97], [-7.99, 3.43, 16.12], [-7.99, 4.97, 16.66], [-9.76, 5.29, 17.13], [-7.99, 0.85, 17.57], [-9.76, 1.16, 18.04], [-9.76, 2.71, 18.57], [-7.99, 4.58, 18.73], [-9.76, 4.58, 19.33], [-9.76, 0.19, 19.47], [-7.99, 1.99, 20.84], [-9.76, 4.18, 20.85], [-8.01, 6.02, 22.25], [-7.99, 1.64, 22.36], [-9.76, 1.63, 22.98], [-8.0, 3.5, 23.12], [-7.99, 5.04, 23.65], [-9.77, 5.36, 24.19], [-8.0, 0.92, 24.61], [-9.76, 1.22, 25.06], [-9.76, 2.76, 25.62], [-7.98, 4.66, 25.73], [-9.75, 4.63, 26.3], [-9.76, 0.27, 26.56], [-9.67, 4.31, 27.86], [-2.6, 0.17, 53.6], [-1.63, 1.93, 52.93], [-1.63, 4.66, 52.92], [-9.92, 3.29, 52.89], [-9.74, 0.17, 52.84], [-10.61, 1.74, 51.84], [-2.62, 3.29, 51.84], [-10.61, 4.85, 51.84], [-0.84, 3.29, 50.84], [-8.92, 1.56, 50.75], [-8.92, 5.03, 50.75], [-0.7, 0.17, 50.78], [-2.66, 0.17, 49.58], [-9.73, 0.17, 48.96], [-8.78, 1.91, 47.81], [-8.76, 4.68, 47.82], [-1.07, 0.19, 47.81], [-0.89, 3.31, 47.68], [-1.77, 4.87, 46.71], [-9.75, 3.31, 46.71], [-1.76, 1.74, 46.71], [-2.64, 0.18, 45.74], [-0.07, 4.7, 45.61], [-0.09, 1.93, 45.6], [-2.46, 3.3, 45.62], [-9.76, 0.18, 44.48], [-0.87, 3.31, 43.82], [-10.56, 5.04, 42.68], [-10.54, 1.56, 42.69], [-8.17, 0.19, 42.67], [-7.99, 3.31, 42.55], [-8.86, 4.87, 41.58], [-0.88, 0.18, 41.58], [-8.86, 1.74, 41.58], [-9.74, 0.18, 40.6], [-1.84, 1.58, 40.48], [-1.86, 5.05, 40.47], [-9.56, 3.3, 40.48], [-0.89, 3.31, 39.34], [-2.64, 0.18, 38.68], [-1.69, 1.91, 37.55], [-1.67, 4.68, 37.56], [-9.94, 3.31, 37.54], [-9.76, 0.18, 37.42], [-10.64, 1.74, 36.45], [-2.65, 3.31, 36.45], [-10.64, 4.87, 36.45], [-0.86, 3.31, 35.47], [-8.94, 1.58, 35.34], [-8.96, 5.05, 35.34], [-0.69, 0.18, 35.35], [-2.67, 0.19, 34.22], [-9.74, 0.2, 33.55], [-8.81, 1.93, 32.41], [-8.81, 4.7, 32.41], [-1.07, 0.19, 32.43], [-0.89, 3.31, 32.33], [-1.79, 4.87, 31.37], [-9.78, 3.32, 31.32], [-1.77, 1.76, 31.36], [-2.66, 0.19, 30.41], [-0.1, 4.77, 30.35], [-0.08, 1.88, 30.31], [-2.55, 3.31, 30.41], [-9.77, 0.16, 29.15], [-7.92, 3.29, 53.6], [-6.96, 5.05, 52.93], [-6.96, 1.53, 52.92], [-4.59, 0.17, 52.89], [-4.41, 3.29, 52.84], [-5.29, 4.86, 51.84], [-7.94, 0.17, 51.84], [-5.29, 1.73, 51.84], [-6.16, 0.17, 50.84], [-3.6, 4.69, 50.75], [-3.6, 1.9, 50.75], [-6.02, 3.29, 50.78], [-7.98, 3.29, 49.58], [-4.41, 3.3, 48.96], [-3.46, 5.04, 47.81], [-3.44, 1.56, 47.82], [-6.39, 3.31, 47.81], [-6.21, 0.18, 47.68], [-7.09, 1.74, 46.71], [-4.43, 0.18, 46.71], [-7.09, 4.87, 46.71], [-7.96, 3.31, 45.74], [-5.39, 1.58, 45.61], [-5.41, 5.05, 45.6], [-7.79, 0.18, 45.62], [-4.44, 3.31, 44.48], [-6.19, 0.18, 43.82], [-5.23, 1.91, 42.68], [-5.22, 4.68, 42.69], [-2.85, 3.31, 42.67], [-2.66, 0.18, 42.55], [-3.54, 1.74, 41.58], [-6.2, 3.31, 41.58], [-3.54, 4.87, 41.58], [-4.41, 3.31, 40.6], [-7.17, 4.7, 40.48], [-7.19, 1.93, 40.47], [-4.24, 0.18, 40.48], [-6.22, 0.18, 39.34], [-7.96, 3.31, 38.68], [-7.01, 5.04, 37.55], [-6.99, 1.56, 37.56], [-4.62, 0.19, 37.54], [-4.44, 3.31, 37.42], [-5.32, 4.87, 36.45], [-7.98, 0.18, 36.45], [-5.31, 1.74, 36.45], [-6.19, 0.18, 35.47], [-3.62, 4.7, 35.34], [-3.64, 1.93, 35.34], [-6.01, 3.3, 35.35], [-8.0, 3.32, 34.2], [-4.43, 3.32, 33.55], [-3.48, 5.06, 32.46], [-3.46, 1.59, 32.46], [-6.4, 3.32, 32.4], [-6.25, 0.2, 32.32], [-7.11, 1.76, 31.33], [-4.46, 0.21, 31.37], [-7.11, 4.89, 31.33], [-7.99, 3.32, 30.36], [-5.4, 1.61, 30.33], [-5.39, 5.04, 30.36], [-7.87, 0.2, 30.33], [-4.47, 3.35, 29.26]], "largest_force_eV_per_A": 0.039}, "notes_on_the_results": {"warnings": ["The slab of Ca₂Pt₃O₈ carries a field, by which its levels are put 0.15 eV higher at the interface than in its middle. The values are less sure for that.", "The joined cell has next to no gap in r²SCAN, so the offsets depend on how the states there are filled.", "Alone, the slab of Ca₂Pt₃O₈ has rearranged, moving an atom of Ca by 1.5 Å. Its bare levels are that slab's, and the work is measured against it."]}, "run_times": ["structure search with the learned potential PET-MAD and D3 (256 atoms): 924 s on 16 vCPUs (AMD EPYC).", "r²SCAN+rVV10 potentials and edges of a bulk crystal in our DFT code, 2 runs (13 to 14 atoms): 6 to 8 s each on 16 vCPUs (AMD EPYC, Intel Xeon).", "HSE06 band edges of a bulk crystal in our DFT code, 2 runs (13 to 14 atoms): 10 to 11 s each on 16 vCPUs (AMD EPYC).", "r²SCAN+rVV10 relaxation of a slab in our DFT code, 3 runs (126 to 256 atoms): 82 to 1,539 s each on 16 vCPUs (AMD EPYC, Intel Xeon).", "r²SCAN+rVV10 single point of a slab in our DFT code, 3 runs (126 to 256 atoms): 52 to 493 s each on 16 vCPUs (AMD EPYC, Intel Xeon)."]}